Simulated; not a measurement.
{"material": "Pa-3 PtAs₂(100) on Pnma MoO₃(100)", "family": "junctions of semiconductors and insulators", "design": {"substrate": "MoO3", "film": "PtAs2", "fit": 1}, "method": "One abrupt interface between two stoichiometric slabs in vacuum, at 0 K, with the film strained to the substrate. Indices are on the axes of each space group's standard setting. Each crystal was relaxed beforehand in r²SCAN+rVV10 in VASP. The learned potential PET-MAD ranked its faces and endings, and with D3 chose the arrangement, and but for magnetic metals and some other magnets set the film's thinning and inner displacements and each slab's far face, which DFT holds as they are. r²SCAN+rVV10 in our DFT code (PAW, 480 eV, dipole correction) relaxed up to 6 Å on each side of the interface, and the same atoms of each slab alone, for up to three pairs of endings. The values are those of the pair with the highest work of separation less the cost of its two cuts, which is the potential's less what the bare slabs gain in DFT. Band edges are those of the unstrained bulk crystals in HSE06, plus any spin–orbit shift, lined up by the atoms' potentials in each slab's middle, and followed to the interface along any field there. The spin–orbit shifts of MoO₃ and PtAs₂ are from r²SCAN in VASP.", "check_against_measurements": {"summary": "The valence offsets were compared with published measurements on 103 pairs, whatever face was measured, and the conduction offsets on 40, many of them derived from measured gaps. They were 0.91 and 0.93 eV off (root mean square). Half of the valence offsets were within 0.38 eV, but 19 missed by over 1 eV, and the worst by 3.9 eV. Sorted afterwards, those with a face that is said to be made neutral by a partly filled plane, or with a warning of a field, did no better than predicting no change, and those with a gap of over 6 eV were about 1.2 eV off. The work and the dipole are unchecked. About a fifth of the library was added after this comparison: most of its magnets, ordered alloys and semimetals, every crystal of over 24 atoms, and those with Pr, Nd or a noble gas.", "properties": {"valence offset": {"bar": "missed, with a mean error in a change of 0.92 eV, against a bar of 0.35 and 1.76 for predicting no change", "least_change_taken_as_resolved": "0.95 eV"}, "conduction offset": {"bar": "missed, with a mean error in a change of 0.70 eV, against a bar of 0.35 and 1.42 for predicting no change", "least_change_taken_as_resolved": "0.95 eV"}}}, "warnings": ["Nothing tests how far the two crystals would react in time, or whether this interface could be grown. Other faces, endings or oxygen contents can give very different values."], "caution": "Some of these results are doubtful; see the notes after them.", "substrate": {"formula": "MoO3", "space_group": "Pnma", "lattice_lengths_A": [13.616, 3.687, 3.901], "face": "(100)", "cells_in_the_ending": 1, "outer_planes_before_relaxing": "O, MoO at 1.8 Å, O at 2.2 Å", "on_the_relaxed_bare_face": "each element's outermost atom lies at a depth of 0.0 Å for O and 1.7 Å for Mo", "hse06_gap_eV": 3.2, "r2scan_rvv10_gap_without_spin_orbit_coupling_eV": 2.25, "spin_orbit_coupling_included": true, "bare_ionisation_energy_eV": 9.57, "bare_electron_affinity_eV": 6.37}, "film": {"formula": "PtAs2", "space_group": "Pa-3", "lattice_lengths_A": [5.996, 5.996, 5.996], "face": "(100)", "cells_in_the_ending": 1, "outer_planes_before_relaxing": "As₂, Pt₂ at 0.7 Å, As₂ at 1.4 Å, As₂ at 3.0 Å", "on_the_relaxed_bare_face": "each element's outermost atom lies at a depth of 0.0 Å for As and 0.9 Å for Pt", "note": "The lattice lengths are the unstrained crystal's, and the bare levels the strained film's.", "hse06_gap_eV": 0.64, "r2scan_rvv10_gap_without_spin_orbit_coupling_eV": 0.44, "spin_orbit_coupling_included": true, "bare_ionisation_energy_eV": 5.57, "bare_electron_affinity_eV": 4.92}, "fit": "2 cells of PtAs₂(100) on 5 of MoO₃(100), with [01-1] along [02-1], in 71.9 Å² and 216 atoms; the film is strained by +2.9% and −2.8% in the plane and +0.2% along its normal", "values": {"valence_offset_eV": 2.4, "conduction_offset_eV": -0.16, "work_of_separation_J_per_m2": 0.38, "shortest_distance_across_A": 1.78, "interface_dipole_eV": -1.6, "alignment": "straddling (type I), with the lower conduction edge in PtAs₂ and the higher valence edge in PtAs₂"}, "standard_errors": {}, "definitions": {"valence_offset_eV": "The film's valence edge less the substrate's.", "conduction_offset_eV": "The film's conduction edge less the substrate's.", "work_of_separation_J_per_m2": "The energy to part the interface into two relaxed slabs, with the film still strained.", "shortest_distance_across_A": "The shortest distance between an atom of the substrate and one of the film.", "interface_dipole_eV": "How far joining raises the film's levels against the substrate's, from where a common vacuum level puts them."}, "search": ["the learned potential PET-MAD, with D3's dispersion, relaxed 32 placings, and has a work of separation of 0.64 J/m² for this one", "MoO₃ ends, before relaxing and in one cell of its face, in O, MoO at 1.8 Å, O at 2.2 Å", "PtAs₂ ends, before relaxing and in one cell of its face, in As₂, Pt₂ at 0.7 Å, As₂ at 1.4 Å, As₂ at 3.0 Å"], "other_endings": [], "bonding": "shortest distance across 1.78 Å (As–O, the film's atom first); contacts within 1.17 times their covalent radii and 0.7 Å of both atoms' shortest: As–O 2.8 per nm² at 1.78–1.80 Å, Pt–O 1.4 per nm² at 2.33 Å", "structure": {"cell_A": [[-7.374, 3.901, 0.0], [-3.687, -7.803, 0.0], [0.0, 0.0, 57.6]], "symbols": "O Mo O O O O Mo O O Mo O O O O Mo O O Mo O O O O Mo O O Mo O O O O Mo O O Mo O O O O Mo O O Mo O O O O Mo O O Mo O O O O Mo O O Mo O O O O Mo O O Mo O O O O Mo O O Mo O O O O Mo O O Mo O O O O Mo O O Mo O O O O Mo O O Mo O O O O Mo O O Mo O O O O Mo O O Mo O O O O Mo O As As Pt Pt As As As As Pt Pt As As As As Pt Pt As As As As Pt Pt As As As As Pt Pt As As As As Pt Pt As As As As Pt Pt As As As As Pt Pt As As As As Pt Pt As As As As Pt Pt As As As As Pt Pt As As As As Pt Pt As As As As Pt Pt As As As As Pt Pt As As As As Pt Pt As As As As Pt Pt As As", "substrate_atoms": 120, "positions_from_the_learned_potential_A": [[-6.45, -3.79, 6.87], [-6.45, -3.62, 8.52], [-6.46, -1.89, 8.74], [-4.61, -3.92, 9.06], [-6.46, 0.0, 10.9], [-4.61, -2.02, 11.2], [-4.61, -0.29, 11.43], [-4.61, -0.13, 13.09], [-6.45, -2.08, 13.69], [-6.45, -2.25, 15.35], [-6.45, -0.08, 15.58], [-4.61, -1.95, 15.89], [-6.45, -1.95, 17.71], [-4.61, -3.82, 18.01], [-4.61, -1.65, 18.24], [-4.61, -1.82, 19.9], [-6.45, -3.77, 20.5], [-6.48, -3.63, 22.16], [-6.45, -1.89, 22.41], [-4.59, -3.9, 22.84], [-6.46, -0.03, 24.7], [-4.58, -1.96, 24.89], [-4.58, -0.24, 24.94], [-4.39, 0.04, 26.75], [-6.45, 0.11, 6.87], [-6.45, 0.28, 8.52], [-6.46, 2.02, 8.74], [-4.61, -0.02, 9.06], [-10.14, -3.9, 10.9], [-4.61, 1.88, 11.2], [-8.3, -4.19, 11.43], [-8.3, -4.04, 13.09], [-6.45, 1.82, 13.69], [-6.45, 1.65, 15.35], [-10.14, -3.98, 15.58], [-4.61, 1.95, 15.89], [-6.45, 1.95, 17.71], [-4.61, 0.08, 18.01], [-4.61, 2.25, 18.24], [-4.61, 2.08, 19.9], [-6.45, 0.13, 20.5], [-6.47, 0.29, 22.14], [-6.45, 2.02, 22.41], [-4.62, -0.0, 22.8], [-10.17, -3.95, 24.71], [-4.6, 1.87, 24.8], [-8.28, -4.19, 25.07], [-8.06, -4.16, 26.78], [-2.77, -3.79, 6.87], [-2.77, -3.62, 8.52], [-2.77, -1.89, 8.74], [-8.3, -0.02, 9.06], [-2.77, 0.0, 10.9], [-8.3, 1.88, 11.2], [-0.92, -0.29, 11.43], [-0.92, -0.13, 13.09], [-2.77, -2.08, 13.69], [-2.77, -2.25, 15.35], [-2.77, -0.08, 15.58], [-8.3, 1.95, 15.89], [-2.77, -1.95, 17.71], [-8.3, 0.08, 18.01], [-0.92, -1.65, 18.24], [-0.92, -1.82, 19.9], [-2.77, -3.77, 20.5], [-2.75, -3.62, 22.15], [-2.77, -1.89, 22.4], [-8.3, 0.0, 22.73], [-2.71, -0.0, 24.49], [-8.31, 1.82, 25.08], [-0.95, -0.34, 25.15], [-1.17, -0.03, 26.81], [-2.77, 0.11, 6.87], [-2.77, 0.28, 8.52], [-6.46, -5.79, 8.74], [-0.93, -0.02, 9.06], [-6.46, -3.9, 10.9], [-4.61, -5.92, 11.2], [-4.61, -4.19, 11.43], [-4.61, -4.04, 13.09], [-6.45, -5.99, 13.69], [-6.45, -6.15, 15.35], [-6.45, -3.98, 15.58], [-4.61, -5.85, 15.89], [-6.45, -5.85, 17.71], [-0.92, 0.08, 18.01], [-4.61, -5.55, 18.24], [-4.61, -5.72, 19.9], [-2.77, 0.13, 20.5], [-2.74, 0.28, 22.15], [-6.44, -5.78, 22.4], [-0.9, -0.01, 22.7], [-6.47, -3.89, 24.47], [-4.62, -5.88, 24.97], [-4.63, -4.17, 24.95], [-4.94, -3.81, 26.73], [-10.14, -3.79, 6.87], [-10.14, -3.62, 8.52], [-2.77, -5.79, 8.74], [-8.3, -3.92, 9.06], [-2.77, -3.9, 10.9], [-8.3, -2.02, 11.2], [-8.3, -0.29, 11.43], [-8.3, -0.13, 13.09], [-10.14, -2.08, 13.69], [-10.14, -2.25, 15.35], [-2.77, -3.98, 15.58], [-8.3, -1.95, 15.89], [-2.77, -5.85, 17.71], [-8.3, -3.82, 18.01], [-8.3, -1.65, 18.24], [-8.3, -1.82, 19.9], [-10.14, -3.77, 20.5], [-10.14, -3.61, 22.15], [-2.77, -5.78, 22.43], [-8.32, -3.9, 22.74], [-2.77, -3.91, 24.73], [-8.32, -2.09, 24.92], [-8.29, -0.35, 25.19], [-8.21, -0.28, 26.88], [-1.64, 0.47, 50.73], [-7.65, -4.91, 50.71], [-9.47, -1.39, 49.93], [-5.89, -3.39, 49.92], [-4.51, -5.41, 49.46], [-9.46, -3.88, 49.48], [-1.19, -0.91, 47.71], [-3.61, 1.48, 47.72], [-3.09, -2.36, 47.06], [-4.93, -6.26, 47.07], [-4.98, -3.83, 46.37], [-9.95, -2.31, 46.37], [-1.65, 0.63, 44.77], [-7.76, -4.8, 44.76], [-9.54, -1.39, 44.06], [-5.85, -3.34, 44.06], [-4.53, -5.37, 43.36], [-9.47, -3.84, 43.36], [-1.18, -0.92, 41.75], [-3.61, 1.46, 41.76], [-3.09, -2.37, 41.06], [-4.93, -6.27, 41.06], [-4.99, -3.82, 40.36], [-9.94, -2.3, 40.35], [-1.65, 0.63, 38.76], [-7.76, -4.8, 38.75], [-9.54, -1.39, 38.05], [-5.85, -3.34, 38.05], [-4.53, -5.37, 37.35], [-9.47, -3.84, 37.35], [-1.18, -0.92, 35.74], [-3.61, 1.46, 35.75], [-3.09, -2.37, 35.05], [-4.93, -6.27, 35.05], [-4.99, -3.82, 34.35], [-9.94, -2.3, 34.34], [-1.66, 0.61, 32.75], [-7.75, -4.8, 32.73], [-9.53, -1.39, 32.05], [-5.86, -3.34, 32.02], [-4.52, -5.37, 31.41], [-9.48, -3.84, 31.37], [-1.14, -0.94, 29.69], [-3.58, 1.49, 29.69], [-3.07, -2.39, 29.18], [-4.87, -6.29, 29.18], [-4.85, -3.92, 28.54], [-9.96, -2.35, 28.33], [-7.17, -1.48, 50.73], [-2.12, -2.96, 50.71], [-3.94, 0.56, 49.93], [-7.73, 2.46, 49.92], [-6.35, 0.44, 49.46], [-3.93, -1.93, 49.48], [-6.72, -2.86, 47.71], [-9.14, -0.48, 47.72], [-8.62, -4.31, 47.06], [-6.77, -0.41, 47.07], [-6.82, 2.02, 46.37], [-4.42, -0.36, 46.37], [-7.18, -1.32, 44.77], [-2.23, -2.85, 44.76], [-4.01, 0.56, 44.06], [-7.69, 2.51, 44.06], [-6.37, 0.48, 43.36], [-3.94, -1.89, 43.36], [-6.71, -2.87, 41.75], [-9.14, -0.49, 41.76], [-8.62, -4.32, 41.06], [-6.77, -0.42, 41.06], [-6.84, 2.03, 40.36], [-4.41, -0.35, 40.35], [-7.18, -1.32, 38.76], [-2.23, -2.85, 38.75], [-4.01, 0.56, 38.05], [-7.69, 2.51, 38.05], [-6.37, 0.48, 37.35], [-3.94, -1.89, 37.35], [-6.71, -2.87, 35.74], [-9.14, -0.49, 35.75], [-8.62, -4.32, 35.05], [-6.77, -0.42, 35.05], [-6.84, 2.03, 34.35], [-4.41, -0.35, 34.34], [-7.17, -1.33, 32.75], [-2.21, -2.85, 32.75], [-4.01, 0.57, 32.03], [-7.7, 2.52, 32.05], [-6.38, 0.51, 31.4], [-3.95, -1.88, 31.42], [-6.76, -2.84, 29.66], [-9.14, -0.51, 29.71], [-8.67, -4.3, 29.14], [-6.76, -0.38, 29.18], [-6.77, 1.98, 28.35], [-4.43, -0.46, 28.51]], "relaxed_positions_A": [[-6.45, -3.79, 6.87], [-6.45, -3.62, 8.52], [-6.46, -1.89, 8.74], [-4.61, -3.92, 9.06], [-6.46, 0.0, 10.9], [-4.61, -2.02, 11.2], [-4.61, -0.29, 11.43], [-4.61, -0.13, 13.09], [-6.45, -2.08, 13.69], [-6.45, -2.25, 15.35], [-6.45, -0.08, 15.58], [-4.61, -1.95, 15.89], [-6.45, -1.95, 17.71], [-4.61, -3.82, 18.01], [-4.61, -1.65, 18.24], [-4.61, -1.82, 19.9], [-6.45, -3.77, 20.5], [-6.47, -3.6, 22.16], [-6.44, -1.86, 22.36], [-4.59, -3.84, 22.81], [-6.45, -0.03, 24.47], [-4.58, -1.88, 24.95], [-4.59, -0.09, 24.91], [-4.45, 0.18, 26.71], [-6.45, 0.11, 6.87], [-6.45, 0.28, 8.52], [-6.46, 2.02, 8.74], [-4.61, -0.02, 9.06], [-10.14, -3.9, 10.9], [-4.61, 1.88, 11.2], [-8.3, -4.19, 11.43], [-8.3, -4.04, 13.09], [-6.45, 1.82, 13.69], [-6.45, 1.65, 15.35], [-10.14, -3.98, 15.58], [-4.61, 1.95, 15.89], [-6.45, 1.95, 17.71], [-4.61, 0.08, 18.01], [-4.61, 2.25, 18.24], [-4.61, 2.08, 19.9], [-6.45, 0.13, 20.5], [-6.47, 0.29, 22.16], [-6.46, 2.04, 22.38], [-4.6, 0.04, 22.74], [-10.16, -3.96, 24.61], [-4.6, 1.92, 24.78], [-8.27, -4.06, 25.07], [-8.09, -4.12, 26.78], [-2.77, -3.79, 6.87], [-2.77, -3.62, 8.52], [-2.77, -1.89, 8.74], [-8.3, -0.02, 9.06], [-2.77, 0.0, 10.9], [-8.3, 1.88, 11.2], [-0.92, -0.29, 11.43], [-0.92, -0.13, 13.09], [-2.77, -2.08, 13.69], [-2.77, -2.25, 15.35], [-2.77, -0.08, 15.58], [-8.3, 1.95, 15.89], [-2.77, -1.95, 17.71], [-8.3, 0.08, 18.01], [-0.92, -1.65, 18.24], [-0.92, -1.82, 19.9], [-2.77, -3.77, 20.5], [-2.74, -3.61, 22.16], [-2.75, -1.87, 22.37], [-8.3, 0.02, 22.72], [-2.73, -0.0, 24.4], [-8.32, 1.85, 25.0], [-0.94, -0.27, 25.05], [-1.13, 0.01, 26.71], [-2.77, 0.11, 6.87], [-2.77, 0.28, 8.52], [-6.46, -5.79, 8.74], [-0.93, -0.02, 9.06], [-6.46, -3.9, 10.9], [-4.61, -5.92, 11.2], [-4.61, -4.19, 11.43], [-4.61, -4.04, 13.09], [-6.45, -5.99, 13.69], [-6.45, -6.15, 15.35], [-6.45, -3.98, 15.58], [-4.61, -5.85, 15.89], [-6.45, -5.85, 17.71], [-0.92, 0.08, 18.01], [-4.61, -5.55, 18.24], [-4.61, -5.72, 19.9], [-2.77, 0.13, 20.5], [-2.74, 0.3, 22.16], [-6.41, -5.76, 22.36], [-0.9, 0.03, 22.73], [-6.44, -3.88, 24.41], [-4.6, -5.82, 24.95], [-4.63, -4.08, 24.93], [-4.98, -3.82, 26.72], [-10.14, -3.79, 6.87], [-10.14, -3.62, 8.52], [-2.77, -5.79, 8.74], [-8.3, -3.92, 9.06], [-2.77, -3.9, 10.9], [-8.3, -2.02, 11.2], [-8.3, -0.29, 11.43], [-8.3, -0.13, 13.09], [-10.14, -2.08, 13.69], [-10.14, -2.25, 15.35], [-2.77, -3.98, 15.58], [-8.3, -1.95, 15.89], [-2.77, -5.85, 17.71], [-8.3, -3.82, 18.01], [-8.3, -1.65, 18.24], [-8.3, -1.82, 19.9], [-10.14, -3.77, 20.5], [-10.14, -3.61, 22.16], [-2.78, -5.76, 22.39], [-8.3, -3.86, 22.7], [-2.77, -3.9, 24.6], [-8.33, -2.07, 24.88], [-8.26, -0.24, 25.09], [-8.03, -0.26, 26.78], [-1.7, 0.59, 50.63], [-7.71, -4.8, 50.61], [-9.53, -1.28, 49.83], [-5.95, -3.27, 49.82], [-4.57, -5.29, 49.36], [-9.52, -3.76, 49.38], [-1.25, -0.79, 47.61], [-3.68, 1.59, 47.62], [-3.16, -2.25, 46.96], [-4.99, -6.15, 46.97], [-5.04, -3.72, 46.27], [-10.01, -2.2, 46.27], [-1.71, 0.74, 44.67], [-7.82, -4.68, 44.66], [-9.6, -1.28, 43.96], [-5.91, -3.23, 43.96], [-4.59, -5.25, 43.26], [-9.54, -3.73, 43.26], [-1.24, -0.8, 41.65], [-3.67, 1.57, 41.66], [-3.15, -2.25, 40.96], [-4.99, -6.16, 40.96], [-5.06, -3.71, 40.26], [-10.01, -2.18, 40.25], [-1.71, 0.74, 38.66], [-7.82, -4.68, 38.65], [-9.6, -1.28, 37.95], [-5.91, -3.23, 37.95], [-4.59, -5.25, 37.25], [-9.54, -3.73, 37.25], [-1.24, -0.8, 35.64], [-3.67, 1.57, 35.65], [-3.15, -2.25, 34.95], [-4.99, -6.16, 34.95], [-5.06, -3.71, 34.25], [-10.01, -2.18, 34.24], [-1.73, 0.72, 32.66], [-7.82, -4.68, 32.63], [-9.59, -1.27, 31.94], [-5.92, -3.22, 31.93], [-4.6, -5.24, 31.33], [-9.53, -3.72, 31.24], [-1.16, -0.85, 29.58], [-3.63, 1.59, 29.61], [-3.07, -2.3, 29.05], [-4.9, -6.18, 29.12], [-4.85, -3.82, 28.5], [-10.01, -2.25, 28.2], [-7.23, -1.36, 50.63], [-2.18, -2.85, 50.61], [-4.0, 0.67, 49.83], [-7.8, 2.58, 49.82], [-6.42, 0.56, 49.36], [-3.99, -1.81, 49.38], [-6.78, -2.74, 47.61], [-9.21, -0.36, 47.62], [-8.69, -4.2, 46.96], [-6.84, -0.3, 46.97], [-6.88, 2.14, 46.27], [-4.48, -0.25, 46.27], [-7.24, -1.21, 44.67], [-2.29, -2.73, 44.66], [-4.07, 0.67, 43.96], [-7.76, 2.62, 43.96], [-6.43, 0.6, 43.26], [-4.01, -1.78, 43.26], [-6.77, -2.75, 41.65], [-9.2, -0.38, 41.66], [-8.68, -4.21, 40.96], [-6.84, -0.3, 40.96], [-6.9, 2.14, 40.26], [-4.47, -0.23, 40.25], [-7.24, -1.21, 38.66], [-2.29, -2.73, 38.65], [-4.07, 0.67, 37.95], [-7.76, 2.62, 37.95], [-6.43, 0.6, 37.25], [-4.01, -1.78, 37.25], [-6.77, -2.75, 35.64], [-9.2, -0.38, 35.65], [-8.68, -4.21, 34.95], [-6.84, -0.3, 34.95], [-6.9, 2.14, 34.25], [-4.47, -0.23, 34.24], [-7.24, -1.2, 32.63], [-2.29, -2.72, 32.65], [-4.08, 0.67, 31.94], [-7.76, 2.63, 31.94], [-6.45, 0.64, 31.26], [-4.02, -1.76, 31.29], [-6.78, -2.73, 29.57], [-9.19, -0.43, 29.62], [-8.7, -4.19, 29.03], [-6.81, -0.27, 29.06], [-6.78, 2.08, 28.23], [-4.45, -0.38, 28.42]], "largest_force_eV_per_A": 0.029}, "notes_on_the_results": {"warnings": ["Alone, the slab of PtAs₂ has states deep in its gap, as a face that isn't fully reconstructed does. Its bare levels, the dipole and the work may therefore be far from a real surface's, and so may the line-up where the crystals hardly bond.", "The joined cell has next to no gap in r²SCAN, so the offsets depend on how the states there are filled.", "The comparison with measurements had no search of the whole zone, and took every spin–orbit shift from r²SCAN, so it doesn't test how the edges of PtAs₂ are found here."]}, "run_times": ["structure search with the learned potential PET-MAD and D3 (216 atoms): 498 s on 16 vCPUs (AMD EPYC).", "r²SCAN+rVV10 potentials and edges of a bulk crystal in our DFT code, 2 runs (12 to 16 atoms): 6 s each on 16 vCPUs (AMD EPYC).", "HSE06 band edges of a bulk crystal in our DFT code, 2 runs (12 to 16 atoms): 10 to 13 s each on 16 vCPUs (AMD EPYC, Intel Xeon).", "r²SCAN+rVV10 relaxation of a slab in our DFT code, 3 runs (96 to 216 atoms): 136 to 2,165 s each on 16 vCPUs (AMD EPYC, Intel Xeon).", "r²SCAN+rVV10 single point of a slab in our DFT code (216 atoms): 425 s on 60 vCPUs (AMD EPYC).", "r²SCAN+rVV10 single point of a slab in our DFT code, 2 runs (96 to 120 atoms): 102 to 118 s each on 16 vCPUs (AMD EPYC).", "HSE06 band edges of MoO₃, at listed points and over the zone, in our DFT code (16 atoms): 18 s on 16 vCPUs (Intel Xeon).", "HSE06 band edges of PtAs₂, at listed points and over the zone, in our DFT code (12 atoms): 17 s on 16 vCPUs (AMD EPYC)."]}